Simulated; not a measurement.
{"series": "Ordered monolayers: R–SH → RS* + H*; bare RuO₂(110); 2.55 molecules per nm²", "what_changes": "the tail", "about": "These values are gathered from the members' own records, and the series may have further members that aren't given here. A pair of members is compared in the methods that have both. The methods disagree on it if two put it in opposite orders, each by more than any stated margin, and it's otherwise too close to tell if one is within that margin. Signs are counted likewise. A percentage is null where the mean size is within the margin. Agreement between methods doesn't show that they're right.", "quantities": [{"quantity": "the energy of the equation, per molecule, in eV", "methods_and_checks": ["Plane-wave PAW DFT in VASP 6.6.1, at 0 K with no vibrations. rev-vdW-DF2 relaxed the structures, and r²SCAN+rVV10, optB88-vdW and BEEF-vdW are single points on those. These calculations missed our marks against measured monolayers, as their changes of work function are off by 69 to 87%, mostly too negative, and their energies are unchecked. A second, harder search of 55 random layers found a packing over 0.1 eV lower for 3 of them, by up to 0.3 eV (16%). It moved their changes of work function, which depend strongly on the packing, by about 0.14 eV (12%) on average, and by up to 1.6 eV."], "members": [{"member": "R = butyl", "note": "A run with spin in rev-vdW-DF2, on the relaxations' k-points, kept 1.2 μB a cell, which the values leave out.", "rev-vdW-DF2": -2.61, "r²SCAN+rVV10": -2.82, "optB88-vdW": -2.78, "BEEF-vdW": -2.02}, {"member": "R = phenyl", "note": "A run with spin in rev-vdW-DF2, on the relaxations' k-points, kept 1.1 μB a cell, which the values leave out.", "rev-vdW-DF2": -2.56, "r²SCAN+rVV10": -2.78, "optB88-vdW": -2.74, "BEEF-vdW": -2.05}, {"member": "R = octyl", "note": "A run with spin in rev-vdW-DF2, on the relaxations' k-points, kept 1.2 μB a cell, which the values leave out.", "rev-vdW-DF2": -2.91, "r²SCAN+rVV10": -3.12, "optB88-vdW": -3.21, "BEEF-vdW": -2.2}, {"member": "R = 1H,1H,2H,2H-perfluorodecyl", "note": "A run with spin in rev-vdW-DF2, on the relaxations' k-points, kept 1.3 μB a cell, which the values leave out.", "rev-vdW-DF2": -2.92, "r²SCAN+rVV10": -3.3, "optB88-vdW": -3.45, "BEEF-vdW": -2.58}, {"member": "R = dodecyl", "note": "A run with spin in rev-vdW-DF2, on the relaxations' k-points, kept 1.3 μB a cell, which the values leave out.", "rev-vdW-DF2": -3.24, "r²SCAN+rVV10": -3.43, "optB88-vdW": -3.68, "BEEF-vdW": -2.53}, {"member": "R = octadecyl", "note": "A run with spin in rev-vdW-DF2, on the relaxations' k-points, kept 1.2 μB a cell, which the values leave out.", "rev-vdW-DF2": -3.74, "r²SCAN+rVV10": -3.93, "optB88-vdW": -4.39, "BEEF-vdW": -2.9}], "agreement": {"margin": 0.1, "all methods": {"on_each_member's_sign": {"agree": 6, "disagree": 0}, "on_each_pair's_order": {"agree": 12, "disagree": 0, "too_close_to_tell": 3}}, "r²SCAN+rVV10 against rev-vdW-DF2": {"on_each_member's_sign": {"agree": 6, "disagree": 0}, "on_each_pair's_order": {"agree": 13, "disagree": 0, "too_close_to_tell": 2}, "mean_difference": -0.233, "mean_absolute_difference_as_percent_of_the_mean_size": 7.8, "mean_absolute_difference_in_changes_between_members_as_percent_of_their_mean_size": 13.3}, "optB88-vdW against rev-vdW-DF2": {"on_each_member's_sign": {"agree": 6, "disagree": 0}, "on_each_pair's_order": {"agree": 13, "disagree": 0, "too_close_to_tell": 2}, "mean_difference": -0.378, "mean_absolute_difference_as_percent_of_the_mean_size": 12.6, "mean_absolute_difference_in_changes_between_members_as_percent_of_their_mean_size": 46.0}, "BEEF-vdW against rev-vdW-DF2": {"on_each_member's_sign": {"agree": 6, "disagree": 0}, "on_each_pair's_order": {"agree": 12, "disagree": 0, "too_close_to_tell": 3}, "mean_difference": 0.617, "mean_absolute_difference_as_percent_of_the_mean_size": 20.6, "mean_absolute_difference_in_changes_between_members_as_percent_of_their_mean_size": 41.3}}}, {"quantity": "the change of work function, in eV", "methods_and_checks": ["Plane-wave PAW DFT in VASP 6.6.1, at 0 K with no vibrations. rev-vdW-DF2 relaxed the structures, and r²SCAN+rVV10, optB88-vdW and BEEF-vdW are single points on those. These calculations missed our marks against measured monolayers, as their changes of work function are off by 69 to 87%, mostly too negative, and their energies are unchecked. A second, harder search of 55 random layers found a packing over 0.1 eV lower for 3 of them, by up to 0.3 eV (16%). It moved their changes of work function, which depend strongly on the packing, by about 0.14 eV (12%) on average, and by up to 1.6 eV."], "members": [{"member": "R = butyl", "note": "A run with spin in rev-vdW-DF2, on the relaxations' k-points, kept 1.2 μB a cell, which the values leave out.", "rev-vdW-DF2": -0.92, "r²SCAN+rVV10": -0.85, "optB88-vdW": -0.92, "BEEF-vdW": -0.83}, {"member": "R = phenyl", "note": "A run with spin in rev-vdW-DF2, on the relaxations' k-points, kept 1.1 μB a cell, which the values leave out.", "rev-vdW-DF2": -1.19, "r²SCAN+rVV10": -1.14, "optB88-vdW": -1.19, "BEEF-vdW": -1.12}, {"member": "R = octyl", "note": "A run with spin in rev-vdW-DF2, on the relaxations' k-points, kept 1.2 μB a cell, which the values leave out.", "rev-vdW-DF2": -0.85, "r²SCAN+rVV10": -0.77, "optB88-vdW": -0.82, "BEEF-vdW": -0.75}, {"member": "R = 1H,1H,2H,2H-perfluorodecyl", "note": "A run with spin in rev-vdW-DF2, on the relaxations' k-points, kept 1.3 μB a cell, which the values leave out.", "rev-vdW-DF2": 0.19, "r²SCAN+rVV10": 0.27, "optB88-vdW": 0.22, "BEEF-vdW": 0.28}, {"member": "R = dodecyl", "note": "A run with spin in rev-vdW-DF2, on the relaxations' k-points, kept 1.3 μB a cell, which the values leave out.", "rev-vdW-DF2": -0.85, "r²SCAN+rVV10": -0.78, "optB88-vdW": -0.84, "BEEF-vdW": -0.77}, {"member": "R = octadecyl", "note": "A run with spin in rev-vdW-DF2, on the relaxations' k-points, kept 1.2 μB a cell, which the values leave out.", "rev-vdW-DF2": -0.74, "r²SCAN+rVV10": -0.67, "optB88-vdW": -0.74, "BEEF-vdW": -0.67}], "agreement": {"margin": 0.3, "all methods": {"on_each_member's_sign": {"agree": 5, "disagree": 0, "too_close_to_tell": 1}, "on_each_pair's_order": {"agree": 8, "disagree": 0, "too_close_to_tell": 7}}, "r²SCAN+rVV10 against rev-vdW-DF2": {"on_each_member's_sign": {"agree": 5, "disagree": 0, "too_close_to_tell": 1}, "on_each_pair's_order": {"agree": 8, "disagree": 0, "too_close_to_tell": 7}, "mean_difference": 0.07, "mean_absolute_difference_as_percent_of_the_mean_size": 8.9, "mean_absolute_difference_in_changes_between_members_as_percent_of_their_mean_size": 2.4}, "optB88-vdW against rev-vdW-DF2": {"on_each_member's_sign": {"agree": 5, "disagree": 0, "too_close_to_tell": 1}, "on_each_pair's_order": {"agree": 8, "disagree": 0, "too_close_to_tell": 7}, "mean_difference": 0.0117, "mean_absolute_difference_as_percent_of_the_mean_size": 1.5, "mean_absolute_difference_in_changes_between_members_as_percent_of_their_mean_size": 3.4}, "BEEF-vdW against rev-vdW-DF2": {"on_each_member's_sign": {"agree": 5, "disagree": 0, "too_close_to_tell": 1}, "on_each_pair's_order": {"agree": 8, "disagree": 0, "too_close_to_tell": 7}, "mean_difference": 0.0833, "mean_absolute_difference_as_percent_of_the_mean_size": 10.5, "mean_absolute_difference_in_changes_between_members_as_percent_of_their_mean_size": 3.0}}}]}